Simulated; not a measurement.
{"series": "The Σ19 (116)[1-10] symmetric tilt boundary in CsCl type crystals", "what_changes": "the crystal", "about": "These values are gathered from the members' own records, and the series may have further members that aren't given here. A pair of members is compared in the methods that have both. The methods disagree on it if two put it in opposite orders, each by more than any stated margin, and it's otherwise too close to tell if one is within that margin. Signs are counted likewise. A percentage is null where the mean size is within the margin. Agreement between methods doesn't show that they're right.", "quantities": [{"quantity": "the boundary's energy, in J/m²", "methods_and_checks": [{"for": ["CoAl"], "about": "DFT at 0 K in the DFT code, on the lowest form that a search with potentials found, but for any that was set aside. The boundary has the crystal's own composition. The parted faces keep the boundary's repeat, with no larger reconstruction, and may keep part of the boundary. A larger repeat or a further search may find a weaker cut. Our energies of conducting compounds' boundaries have no lab check, as we found no usable measurement."}, {"for": ["IrAl", "NiAl", "RhAl", "RuAl"], "about": "DFT at 0 K in the DFT code, on the lowest form that a search with potentials found, but for any that was set aside. r²SCAN relaxed it, and PBEsol and RPBE are single points, scaled to their own bulk volumes. The boundary has the crystal's own composition. The parted faces keep the boundary's repeat, with no larger reconstruction, and may keep part of the boundary. A larger repeat or a further search may find a weaker cut. Our energies of conducting compounds' boundaries have no lab check, as we found no usable measurement."}], "members": [{"member": "CoAl"}, {"member": "IrAl", "r²SCAN": 1.306, "PBEsol": 1.267, "RPBE": 1.089}, {"member": "NiAl", "r²SCAN": 1.152, "PBEsol": 1.08, "RPBE": 0.944}, {"member": "RhAl", "r²SCAN": 1.341, "PBEsol": 1.302, "RPBE": 1.125}, {"member": "RuAl", "r²SCAN": 1.56, "PBEsol": 1.582, "RPBE": 1.402}]}, {"quantity": "the work of separation, in J/m²", "methods_and_checks": [{"for": ["CoAl"], "about": "DFT at 0 K in the DFT code, on the lowest form that a search with potentials found, but for any that was set aside. The boundary has the crystal's own composition. The parted faces keep the boundary's repeat, with no larger reconstruction, and may keep part of the boundary. A larger repeat or a further search may find a weaker cut. Our energies of conducting compounds' boundaries have no lab check, as we found no usable measurement."}, {"for": ["IrAl", "NiAl", "RhAl", "RuAl"], "about": "DFT at 0 K in the DFT code, on the lowest form that a search with potentials found, but for any that was set aside. r²SCAN relaxed it, and PBEsol and RPBE are single points, scaled to their own bulk volumes. The boundary has the crystal's own composition. The parted faces keep the boundary's repeat, with no larger reconstruction, and may keep part of the boundary. A larger repeat or a further search may find a weaker cut. Our energies of conducting compounds' boundaries have no lab check, as we found no usable measurement."}], "members": [{"member": "CoAl"}, {"member": "IrAl", "r²SCAN": 3.84, "PBEsol": 4.06, "RPBE": 3.22}, {"member": "NiAl", "r²SCAN": 3.84, "PBEsol": 3.97, "RPBE": 3.14}, {"member": "RhAl", "r²SCAN": 3.67, "PBEsol": 3.88, "RPBE": 3.05}, {"member": "RuAl", "r²SCAN": 3.35, "PBEsol": 3.59, "RPBE": 2.96}]}, {"quantity": "the excess volume, in Å³/Å²", "methods_and_checks": [{"for": ["CoAl"], "about": "DFT at 0 K in the DFT code, on the lowest form that a search with potentials found, but for any that was set aside. The boundary has the crystal's own composition. The parted faces keep the boundary's repeat, with no larger reconstruction, and may keep part of the boundary. A larger repeat or a further search may find a weaker cut. Our energies of conducting compounds' boundaries have no lab check, as we found no usable measurement."}, {"for": ["IrAl", "NiAl", "RhAl", "RuAl"], "about": "DFT at 0 K in the DFT code, on the lowest form that a search with potentials found, but for any that was set aside. r²SCAN relaxed it, and PBEsol and RPBE are single points, scaled to their own bulk volumes. The boundary has the crystal's own composition. The parted faces keep the boundary's repeat, with no larger reconstruction, and may keep part of the boundary. A larger repeat or a further search may find a weaker cut. Our energies of conducting compounds' boundaries have no lab check, as we found no usable measurement."}], "members": [{"member": "CoAl"}, {"member": "IrAl", "r²SCAN": 0.43}, {"member": "NiAl", "r²SCAN": 0.29}, {"member": "RhAl", "r²SCAN": 0.39}, {"member": "RuAl", "r²SCAN": 0.2}]}]}